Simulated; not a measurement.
{"formula": "GaCr5S8", "space_group": "Cm", "property": "effective masses", "method": {"name": "r²SCAN without spin–orbit coupling or phonons, as the bare bands' conductivity masses, averaged over each edge's carriers at 300 K", "program": "The DFT code and BoltzTraP2 26.3.1", "known_error": "We have no test on magnets, whose masses depend strongly on the functional."}, "notes": ["A carrier's mass is the harmonic mean over directions.", "The distance to the next band is the least at one k-point, among the states within 0.1 eV of the edge.", "A density-of-states mass is that of one band with both spins which would hold as many carriers.", "The moments are held in their order, which a real crystal may have lost at 300 K. Another order, even of nearly the same energy, can halve or double a heavy mass.", "Coordinates of k are in the reciprocal axes of the conventional cell.", "The remaining notes are on the crystal's structure and ground state.", "r²SCAN can choose the wrong magnetic order, or give one to a crystal that really has none."], "caution": "Some of these results are doubtful; see the notes after them.", "structure": {"cell": {"a": 17.942, "b": 3.461, "c": 8.553, "beta": 105.23}, "sites": [["Ga", "2a", 0, 0, 0], ["Cr", "2a", 0.1194, 0, 0.4373], ["Cr", "2a", 0.1629, 0, 0.793], ["Cr", "2a", 0.455, 0, 0.4566], ["Cr", "2a", 0.7523, 0, 0.12], ["Cr", "2a", 0.8043, 0, 0.4829], ["S", "2a", 0.0339, 0, 0.6059], ["S", "2a", 0.2219, 0, 0.3024], ["S", "2a", 0.2874, 0, 0.9673], ["S", "2a", 0.3752, 0, 0.6387], ["S", "2a", 0.5442, 0, 0.2832], ["S", "2a", 0.6254, 0, 0.947], ["S", "2a", 0.6985, 0, 0.6174], ["S", "2a", 0.8823, 0, 0.2986]], "relaxed_in": "r²SCAN", "starting_structure": "a guess, made by putting other elements into another crystal's structure, and relaxing or resizing it with learned potentials"}, "values": {"electron_mass_mₑ": 2.1, "electron_masses_by_direction_mₑ": {"at 3° from c": 1.5, "along b": 1.6, "at 3° from the normal to the bc plane": 6.1}, "electron_density_of_states_mass_mₑ": 4.5, "effective_density_of_conduction_states_at_300_K_per_cm3": 2.4e+20, "conduction_bottom_at": "near k = (1, 0.17, −0.5)", "distance_to_the_next_conduction_band_of_its_spin_eV": 0.07, "distance_to_the_conduction_bottom_of_the_other_spin_eV": 0.01, "hole_mass_mₑ": 2.4, "hole_masses_by_direction_mₑ": {"at 8° from c": 1.9, "along b": 2.6, "at 8° from the normal to the bc plane": 3.0}, "hole_density_of_states_mass_mₑ": 2.4, "effective_density_of_valence_states_at_300_K_per_cm3": 9.4e+19, "valence_top_at": "zone-boundary point k = (1, 0, −0.5)", "distance_to_the_next_valence_band_of_its_spin_eV": 0.06, "distance_to_the_valence_top_of_the_other_spin_eV": 0.04}, "ground_state": {"method": "r²SCAN", "program": "dft", "energy_above_hull_meV_per_atom": 65, "magnetic_order": "ferrimagnetic"}, "notes_on_the_results": {"notes": ["HSE06 puts the conduction bottom at zone-boundary point k = (0.5, 0.5, −0.5), so the electrons' masses may differ from these.", "HSE06 puts the valence top at Γ, so the holes' masses may differ from these.", "The gap of these bands, 1.17 eV, is well under HSE06's, 1.98, but HSE06 can overstate the gaps of such compounds, so either may be the nearer.", "The remaining notes are on the crystal's structure and ground state.", "The crystal's relaxation moved far from the starting structure.", "The crystal's relaxation began in space group C2/m with 14 atoms in the primitive cell, and didn't keep that symmetry.", "The crystal lies 65 meV per atom above another structure of this formula, one built by analogy with a form of CuGaCr₄S₈, in space group F-43m.", "Without a U, the gap in r²SCAN of a compound with moments on an open d shell can be several times too narrow."]}, "run_times": {"this_property": ["r²SCAN single point with band energies, 6 runs (14 atoms, 192 k-points, spin-polarised): from 25 s (bands at 1 k-point) to 81 s (bands at 296 k-points) on 16 vCPUs (AMD EPYC), summing to 5.4 min.", "BoltzTraP2, band interpolation and Boltzmann transport (14 atoms, 14 bands, 579 irreducible k-points): 8 s on 4 vCPUs (AMD EPYC).", "Together these used 86 vCPU-minutes."]}}